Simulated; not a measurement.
{"material": "Pnma ScAlO₃(001) on P2₁/m HfS₃(001)", "family": "junctions of semiconductors and insulators", "design": {"substrate": "HfS3", "film": "ScAlO3", "fit": 1}, "method": "One abrupt interface between two stoichiometric slabs in vacuum, at 0 K, with the film strained to the substrate. Indices are on the axes of each space group's standard setting. Each crystal was relaxed beforehand in r²SCAN+rVV10 in VASP. The learned potential PET-MAD ranked its faces and endings, and with D3 chose the arrangement, and but for magnetic metals and some other magnets set the film's thinning and inner displacements and each slab's far face, which DFT holds as they are. r²SCAN+rVV10 in our DFT code (PAW, 480 eV, dipole correction) relaxed up to 6 Å on each side of the interface, and the same atoms of each slab alone, for up to three pairs of endings. The values are those of the pair with the highest work of separation less the cost of its two cuts, which is the potential's less what the bare slabs gain in DFT. Band edges are those of the unstrained bulk crystals in HSE06, plus any spin–orbit shift from r²SCAN in VASP, lined up by the atoms' potentials in each slab's middle, and followed to the interface along any field there.", "check_against_measurements": {"summary": "The valence offsets were compared with published measurements on 103 pairs, whatever face was measured, and the conduction offsets on 40, many of them derived from measured gaps. They were 0.91 and 0.93 eV off (root mean square). Half of the valence offsets were within 0.38 eV, but 19 missed by over 1 eV, and the worst by 3.9 eV. Sorted afterwards, those with a face that is said to be made neutral by a partly filled plane, or with a warning of a field, did no better than predicting no change, and those with a gap of over 6 eV were about 1.2 eV off. The work and the dipole are unchecked. About a fifth of the library was added after this comparison: most of its magnets, ordered alloys and semimetals, every crystal of over 24 atoms, and those with Pr, Nd or a noble gas.", "properties": {"valence offset": {"bar": "missed, with a mean error in a change of 0.92 eV, against a bar of 0.35 and 1.76 for predicting no change", "least_change_taken_as_resolved": "0.95 eV"}, "conduction offset": {"bar": "missed, with a mean error in a change of 0.70 eV, against a bar of 0.35 and 1.42 for predicting no change", "least_change_taken_as_resolved": "0.95 eV"}}}, "warnings": ["Nothing tests how far the two crystals would react in time, or whether this interface could be grown. Other faces, endings or oxygen contents can give very different values."], "substrate": {"formula": "HfS3", "space_group": "P2_1/m", "lattice_lengths_A": [5.096, 3.591, 8.996], "face": "(001)", "cells_in_the_ending": 1, "outer_planes_before_relaxing": "S₂, Hf at 1.6 Å, S at 2.5 Å", "on_the_relaxed_bare_face": "each element's outermost atom lies at a depth of 0.0 Å for S and 1.6 Å for Hf", "hse06_gap_eV": 1.94, "r2scan_rvv10_gap_without_spin_orbit_coupling_eV": 1.41, "spin_orbit_coupling_included": true, "bare_ionisation_energy_eV": 6.55, "bare_electron_affinity_eV": 4.61}, "film": {"formula": "ScAlO3", "space_group": "Pnma", "lattice_lengths_A": [5.224, 7.183, 4.926], "face": "(001)", "cells_in_the_ending": 1, "outer_planes_before_relaxing": "O₂, O at 0.4 Å, Sc₂Al₂ at 0.9 Å, O at 1.5 Å", "on_the_relaxed_bare_face": "each element's outermost atom lies at a depth of 0.0 Å for O, 0.7 Å for Sc and 0.9 Å for Al", "note": "The lattice lengths are the unstrained crystal's, and the bare levels the strained film's.", "hse06_gap_eV": 6.54, "r2scan_rvv10_gap_without_spin_orbit_coupling_eV": 5.15, "spin_orbit_coupling_included": false, "bare_ionisation_energy_eV": 7.75, "bare_electron_affinity_eV": 1.21}, "fit": "1 cell of ScAlO₃(001) on 2 of HfS₃(001), with [100] along [100], in 36.6 Å² and 128 atoms; the film is strained by +0.0% and −2.5% in the plane and +0.9% along its normal", "values": {"valence_offset_eV": -0.38, "conduction_offset_eV": 4.22, "work_of_separation_J_per_m2": 0.42, "shortest_distance_across_A": 2.94, "interface_dipole_eV": 0.83, "alignment": "straddling (type I), with the lower conduction edge in HfS₃ and the higher valence edge in HfS₃"}, "standard_errors": {}, "definitions": {"valence_offset_eV": "The film's valence edge less the substrate's.", "conduction_offset_eV": "The film's conduction edge less the substrate's.", "work_of_separation_J_per_m2": "The energy to part the interface into two relaxed slabs, with the film still strained.", "shortest_distance_across_A": "The shortest distance between an atom of the substrate and one of the film.", "interface_dipole_eV": "How far joining raises the film's levels against the substrate's, from where a common vacuum level puts them."}, "search": ["the learned potential PET-MAD, with D3's dispersion, relaxed 32 placings, and has a work of separation of 0.55 J/m² for this one", "HfS₃ ends, before relaxing and in one cell of its face, in S₂, Hf at 1.6 Å, S at 2.5 Å", "ScAlO₃ ends, before relaxing and in one cell of its face, in O₂, O at 0.4 Å, Sc₂Al₂ at 0.9 Å, O at 1.5 Å"], "other_endings": [], "bonding": "shortest distance across 2.94 Å (O–S, the film's atom first); contacts within 1.17 times their covalent radii and 0.7 Å of both atoms' shortest: Sc–S 5.5 per nm² at 3.11 Å", "structure": {"cell_A": [[0.0, 5.096, 0.0], [-7.182, 0.0, 0.0], [0.0, 0.0, 60.48]], "symbols": "S S Hf S S Hf S S S S Hf S S Hf S S S S Hf S S Hf S S S S Hf S S Hf S S S S Hf S S Hf S S S S Hf S S Hf S S O O O Sc Al Al Sc O O O O O O Sc Al Al Sc O O O O O O Sc Al Al Sc O O O O O O Sc Al Al Sc O O O O O O Sc Al Al Sc O O O O O O Sc Al Al Sc O O O O O O Sc Al Al Sc O O O O O O Sc Al Al Sc O O O", "substrate_atoms": 48, "positions_from_the_learned_potential_A": [[-2.69, 4.94, 7.67], [-2.7, 1.92, 7.68], [-0.9, 0.88, 9.23], [-0.9, 3.43, 10.13], [-2.69, 0.87, 11.08], [-2.69, 3.42, 11.98], [-0.9, 2.38, 13.52], [-0.9, 4.45, 13.54], [-2.69, 1.02, 16.58], [-2.69, 3.1, 16.59], [-0.9, 2.05, 18.14], [-0.9, 4.6, 19.04], [-2.69, 2.05, 19.99], [-2.69, 4.6, 20.89], [-0.9, 3.56, 22.44], [-0.9, 0.54, 22.45], [-2.69, 2.2, 25.5], [-2.69, 4.28, 25.51], [-0.9, 3.23, 27.06], [-0.9, 0.69, 27.95], [-2.69, 3.23, 28.91], [-2.68, 0.68, 29.8], [-0.89, 4.67, 31.25], [-0.9, 1.64, 31.45], [-6.28, 4.94, 7.67], [-6.29, 1.92, 7.68], [-4.49, 0.88, 9.23], [-4.49, 3.43, 10.13], [-6.29, 0.87, 11.08], [-6.28, 3.42, 11.98], [-4.49, 2.38, 13.52], [-4.49, 4.45, 13.54], [-6.28, 1.02, 16.58], [-6.28, 3.1, 16.59], [-4.49, 2.05, 18.14], [-4.49, 4.6, 19.04], [-6.28, 2.05, 19.99], [-6.28, 4.6, 20.89], [-4.49, 3.56, 22.44], [-4.49, 0.54, 22.45], [-6.28, 2.2, 25.5], [-6.28, 4.28, 25.51], [-4.49, 3.23, 27.06], [-4.49, 0.69, 27.96], [-6.28, 3.23, 28.91], [-6.29, 0.68, 29.8], [-4.48, 4.67, 31.22], [-4.49, 1.63, 31.48], [-2.52, 0.71, 52.81], [-6.45, 0.71, 52.81], [-4.48, 2.31, 52.51], [-0.89, 4.9, 52.1], [-6.23, 2.33, 51.93], [-2.74, 2.33, 51.93], [-4.48, 0.19, 52.09], [-0.89, 2.79, 51.91], [-3.12, 3.96, 51.02], [-5.84, 3.96, 51.01], [-3.04, 1.49, 50.35], [-5.92, 1.49, 50.35], [-0.89, 0.13, 50.09], [-4.48, 2.79, 49.61], [-6.27, 4.98, 49.5], [-2.7, 4.98, 49.5], [-0.89, 2.1, 49.33], [-4.48, 4.78, 48.89], [-2.23, 3.46, 48.51], [-6.74, 3.46, 48.51], [-2.23, 0.9, 47.95], [-6.73, 0.9, 47.95], [-4.48, 2.24, 47.58], [-0.89, 4.67, 47.09], [-6.28, 2.45, 47.0], [-2.69, 2.45, 47.0], [-4.48, 0.23, 46.9], [-0.9, 2.67, 46.41], [-3.13, 4.01, 46.04], [-5.85, 4.0, 46.04], [-3.13, 1.46, 45.47], [-5.85, 1.45, 45.47], [-0.9, 0.12, 45.1], [-4.48, 2.78, 44.61], [-6.28, 5.0, 44.51], [-2.69, 5.0, 44.51], [-0.89, 2.12, 44.41], [-4.48, 4.78, 43.92], [-2.25, 3.44, 43.56], [-6.71, 3.45, 43.55], [-2.24, 0.89, 42.98], [-6.71, 0.9, 42.98], [-4.48, 2.24, 42.61], [-0.89, 4.67, 42.12], [-6.28, 2.45, 42.02], [-2.69, 2.45, 42.03], [-4.48, 0.23, 41.93], [-0.9, 2.67, 41.44], [-3.13, 4.01, 41.07], [-5.85, 4.0, 41.06], [-3.13, 1.46, 40.49], [-5.85, 1.45, 40.5], [-0.9, 0.12, 40.12], [-4.48, 2.78, 39.64], [-6.28, 5.0, 39.54], [-2.69, 5.0, 39.54], [-0.89, 2.12, 39.44], [-4.48, 4.78, 38.95], [-2.23, 3.44, 38.61], [-6.73, 3.44, 38.61], [-2.23, 0.92, 38.03], [-6.74, 0.92, 38.03], [-4.48, 2.23, 37.63], [-0.89, 4.64, 37.2], [-6.27, 2.44, 37.03], [-2.7, 2.44, 37.03], [-4.48, 0.25, 36.93], [-0.89, 2.66, 36.44], [-2.97, 4.09, 36.28], [-6.0, 4.09, 36.28], [-3.13, 1.44, 35.47], [-5.83, 1.44, 35.47], [-0.89, 0.21, 34.73], [-4.48, 2.63, 34.21], [-6.24, 4.85, 34.68], [-2.72, 4.85, 34.68], [-0.89, 2.32, 34.43], [-4.48, 4.75, 34.16], [-2.49, 3.29, 33.73], [-6.48, 3.29, 33.73]], "relaxed_positions_A": [[-2.69, 4.94, 7.67], [-2.7, 1.92, 7.68], [-0.9, 0.88, 9.23], [-0.9, 3.43, 10.13], [-2.69, 0.87, 11.08], [-2.69, 3.42, 11.98], [-0.9, 2.38, 13.52], [-0.9, 4.45, 13.54], [-2.69, 1.02, 16.58], [-2.69, 3.1, 16.59], [-0.9, 2.05, 18.14], [-0.9, 4.6, 19.04], [-2.69, 2.05, 19.99], [-2.69, 4.6, 20.89], [-0.9, 3.56, 22.44], [-0.9, 0.54, 22.45], [-2.69, 2.2, 25.5], [-2.69, 4.28, 25.51], [-0.9, 3.23, 27.06], [-0.9, 0.69, 27.96], [-2.69, 3.22, 28.92], [-2.69, 0.68, 29.82], [-0.9, 4.66, 31.26], [-0.9, 1.63, 31.49], [-6.28, 4.94, 7.67], [-6.29, 1.92, 7.68], [-4.49, 0.88, 9.23], [-4.49, 3.43, 10.13], [-6.29, 0.87, 11.08], [-6.28, 3.42, 11.98], [-4.49, 2.38, 13.52], [-4.49, 4.45, 13.54], [-6.28, 1.02, 16.58], [-6.28, 3.1, 16.59], [-4.49, 2.05, 18.14], [-4.49, 4.6, 19.04], [-6.28, 2.05, 19.99], [-6.28, 4.6, 20.89], [-4.49, 3.56, 22.44], [-4.49, 0.54, 22.45], [-6.28, 2.2, 25.5], [-6.28, 4.28, 25.51], [-4.49, 3.23, 27.06], [-4.49, 0.69, 27.96], [-6.28, 3.22, 28.92], [-6.28, 0.68, 29.82], [-4.49, 4.66, 31.24], [-4.49, 1.63, 31.5], [-2.52, 0.74, 52.89], [-6.45, 0.74, 52.89], [-4.48, 2.34, 52.59], [-0.9, 4.93, 52.18], [-6.23, 2.36, 52.01], [-2.74, 2.36, 52.01], [-4.48, 0.22, 52.17], [-0.89, 2.81, 51.99], [-3.13, 3.98, 51.1], [-5.84, 3.98, 51.09], [-3.05, 1.51, 50.43], [-5.92, 1.51, 50.43], [-0.89, 0.16, 50.17], [-4.48, 2.82, 49.69], [-6.27, 5.01, 49.58], [-2.7, 5.01, 49.58], [-0.89, 2.12, 49.41], [-4.48, 4.8, 48.97], [-2.23, 3.48, 48.59], [-6.74, 3.49, 48.59], [-2.23, 0.93, 48.03], [-6.74, 0.93, 48.03], [-4.48, 2.26, 47.66], [-0.89, 4.69, 47.17], [-6.28, 2.48, 47.08], [-2.69, 2.48, 47.08], [-4.48, 0.26, 46.98], [-0.9, 2.69, 46.49], [-3.13, 4.04, 46.12], [-5.85, 4.02, 46.12], [-3.13, 1.49, 45.55], [-5.85, 1.48, 45.55], [-0.9, 0.15, 45.18], [-4.48, 2.8, 44.69], [-6.28, 5.02, 44.59], [-2.69, 5.02, 44.59], [-0.89, 2.15, 44.49], [-4.48, 4.81, 44.0], [-2.25, 3.46, 43.63], [-6.71, 3.48, 43.63], [-2.25, 0.91, 43.06], [-6.71, 0.93, 43.06], [-4.48, 2.26, 42.69], [-0.89, 4.69, 42.2], [-6.28, 2.48, 42.1], [-2.69, 2.48, 42.1], [-4.48, 0.26, 42.01], [-0.9, 2.69, 41.52], [-3.13, 4.04, 41.15], [-5.85, 4.02, 41.14], [-3.13, 1.49, 40.57], [-5.85, 1.48, 40.58], [-0.9, 0.15, 40.2], [-4.48, 2.8, 39.72], [-6.28, 5.02, 39.62], [-2.69, 5.02, 39.62], [-0.89, 2.15, 39.52], [-4.48, 4.81, 39.03], [-2.23, 3.47, 38.67], [-6.74, 3.47, 38.67], [-2.23, 0.94, 38.1], [-6.73, 0.94, 38.1], [-4.48, 2.26, 37.71], [-0.89, 4.66, 37.29], [-6.27, 2.47, 37.11], [-2.7, 2.47, 37.11], [-4.48, 0.28, 37.02], [-0.89, 2.7, 36.52], [-3.02, 4.09, 36.31], [-5.95, 4.09, 36.31], [-3.13, 1.46, 35.56], [-5.84, 1.46, 35.56], [-0.89, 0.25, 34.78], [-4.48, 2.73, 34.41], [-6.24, 4.9, 34.74], [-2.73, 4.9, 34.74], [-0.89, 2.36, 34.51], [-4.48, 4.85, 34.17], [-2.5, 3.33, 33.81], [-6.47, 3.33, 33.81]], "largest_force_eV_per_A": 0.046}, "run_times": ["structure search with the learned potential PET-MAD and D3 (128 atoms): 273 s on 16 vCPUs (AMD EPYC).", "r²SCAN+rVV10 potentials and edges of a bulk crystal in our DFT code, 2 runs (8 to 20 atoms): 5 to 7 s each on 16 vCPUs (AMD EPYC, Intel Xeon).", "HSE06 band edges of a bulk crystal in our DFT code, 2 runs (8 to 20 atoms): 11 to 13 s each on 16 vCPUs (AMD EPYC, Intel Xeon).", "r²SCAN+rVV10 relaxation of a slab in our DFT code, 3 runs (48 to 128 atoms): 37 to 294 s each on 16 vCPUs (AMD EPYC, Intel Xeon).", "r²SCAN+rVV10 single point of a slab in our DFT code, 3 runs (48 to 128 atoms): 37 to 263 s each on 16 vCPUs (AMD EPYC, Intel Xeon)."]}